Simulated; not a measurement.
{"title": "Electromigration barriers: the Y antisite with a vacancy in YSi", "crystal": {"formula": "YSi", "structure": "CrB type", "space group": "Cmcm (63)", "r²SCAN conventional cell's edges in Å, and its angles": [4.285, 10.562, 3.841, 90.0, 90.0, 90.0]}, "method": "Plane-wave PAW DFT in our DFT code, in a periodic cell of 96 sites, at the perfect crystal's lattice at 0 K, with no spin–orbit coupling or zero-point energy. The learned potential PET-MAD proposed the starting structures, and gives none of the values. Structures and vibrations are r²SCAN's, without spin, with 0.25 eV of Gaussian smearing and k-points about 0.23 Å⁻¹ apart. Energies are single points on an interpolated mesh that is three times as fine, extrapolated from 0.15 eV of smearing to none, each with a search for lower electronic and magnetic states at 0.40 Å⁻¹. PBEsol and RPBE take those structures, scaled to their own volumes of the crystal. The smooth cutoff's middle is 360 eV in r²SCAN and 360 eV in the others. Each energy is corrected to zero pressure, by r²SCAN's stress and bulk modulus. The vibrations of the saddle of hop 2, the saddle of hop 4, the saddle of hop 10 and the saddle of hop 12 were run separately, in 34 minutes on an H100, and aren't among its listed runs.", "lab_check": "This method missed its lab check. The main method differed from the measured values of 12 energies of vacancies' formation and migration by 12% on average; 5 elements' activation energies of self-diffusion by 3% on average; 5 elements' diffusion coefficients at high temperatures by a factor of 6.9 on average (all too low); 7 tracers' activation energies in compounds by 27% on average (5 too high); and 4 tracers' diffusion coefficients in compounds by a factor of 110 on average (all too low). Those are in Al, Co, Cu, Mo, MoSi2, Ni2Si, Ni3Al, NiAl, TiAl and W, and we found no firm value for Ru, Rh or Ir. Only the compounds' tracers were outside our limits. Compounds were taken as exactly stoichiometric, though a slight excess of one element can move their energies by more than these misses.", "our_tests": "In r²SCAN, in five or six crystals of high symmetry, cells of over twice the size moved 24 single defects' formation energies by 2% on average (0.13 eV at most), and 10 vacancies' barriers by 2% (0.08 eV). One of those cells' 9 searches for an interstitial missed its lowest form, by 0.2 eV. Denser k-points moved such energies by under 1% on average, and prefactors by up to threefold. A second search, on another potential, repeated 20 of 20 defects' barriers, and VASP's single points differed on 13 by under 1% on average (0.04 eV at most). A search can still miss a lower form or route. ", "about": "As this defect travels it carries 2 Si atoms the other way and 1 Y atom with it. A migration barrier is the highest saddle of the lowest route found on which the defect advances without end, over the lowest form that has the same atoms, which needn't lie on that route. How much it carries depends on its number too, so the activation energy adds its formation energy, with atoms taken from or given to the bulk. That is an effective energy at 300 °C, with the chemical potentials that the bulk's single defects set at the exact composition. Rates are from classical harmonic transition-state theory, with the forms in equilibrium with each other, and are poor for barriers under about 0.15 eV. All methods use r²SCAN's vibrations of all the free atoms, in which any mode under 1.0 THz counts as that, but for a saddle's unstable one. Diffusion is that of a walk on the listed hops. A hop with no prefactor of its own takes that of r²SCAN's limiting one, and a form with no vibrations of its own takes the entropy of r²SCAN's lowest. The walk's count of parallel paths can be threefold off. The temperatures stand for a working chip, an accelerated test and the hottest step in making its wiring, at zero pressure. The current's force isn't calculated here. Lengths are in Å, volumes in Å³, charges in e and moments in μB. Bader charges are rough, and are left out where the program found their basins unstable.", "search": {"about": "The potential tried hops of near atoms of either element into an empty site, and of two in a chain where one alone fell back. The defect had to stay within about 5 Å across, with at most three further misplaced atoms or empty sites. It sought no saddle over 7 eV. r²SCAN screened the likely hops by single points, and refined the lowest routes by climbing-image elastic bands.", "on the potential": {"forms": 99, "elastic bands": 575}, "in r²SCAN": {"single points": 39, "relaxations": 8, "elastic bands": 14}}, "effective formation energy of its lowest form, eV": {"r²SCAN": 5.24, "PBEsol": 5.39, "RPBE": 4.91, "spread": "0.48 eV, or 9% of their mean size"}, "binding energy of form 1 against its parts far apart (Si vacancy and Y on Si's site), in eV, positive if bound": {"r²SCAN": 1.58, "PBEsol": 1.6, "RPBE": 1.48}, "supercell": [[-8.57, -10.5623, 0.0], [8.57, -10.5623, 0.0], [-8.57, 0.0, 11.5222]], "perfect crystal, in r²SCAN": {"Si": {"mean Bader charge": -1.51, "mean Bader volume": 26.7}, "Y": {"mean Bader charge": 1.51, "mean Bader volume": 16.8}}, "forms, with energies over each method's lowest": [{"form": 1, "energy, eV": {"r²SCAN": 0.0, "PBEsol": 0.0, "RPBE": 0.0}, "in r²SCAN": {"parts": [{"part": "Si vacancy", "neighbours": {"Y": "1 at 1.25, 2 at 2.91, 1 at 3.00, 2 at 3.17, 2 at 3.35", "Si": "1 at 2.47"}, "neighbours in the perfect cell": {"Si": "2 at 2.50", "Y": "4 at 2.96, 1 at 3.00, 2 at 3.13"}, "neighbours' mean Bader charges": {"Y": 1.13, "Si": -1.99}}, {"part": "Y on Si's site", "neighbours": {"Si": "2 at 2.94", "Y": "4 at 3.01"}, "Bader charge": -0.34, "Bader volume": 32.6}], "the parts' distances from each other, from an antisite's lattice site": [2.5], "other atoms far off any site, with that distance": [["Y", 1.25]], "structure": {"elements, in order": "Si46Y49", "positions": [[-6.3889, -9.7621, 6.6857], [-6.4303, -11.3684, 4.7997], [-6.3933, -9.7858, 10.577], [-6.3929, -11.3402, 8.6254], [-4.2783, -4.468, 6.7307], [-4.2738, -6.0706, 4.7999], [-4.3042, -4.5416, 10.5698], [-4.284, -6.0818, 8.6361], [-4.2903, -15.0292, 6.7116], [-4.286, -16.6357, 4.8033], [-4.2848, -15.0424, 10.5676], [-4.3045, -16.5828, 8.6337], [-2.1425, -9.7893, 2.8339], [-2.1428, -11.3817, 0.9016], [-2.1424, -9.7628, 6.718], [-2.1422, -11.36, 4.8036], [-2.1428, -9.7768, 10.561], [-2.1424, -11.3478, 8.6429], [-0.0109, -4.492, 2.8812], [-0.0064, -6.0945, 0.9502], [-8.5761, -15.0307, 6.73], [-0.0107, -6.0711, 4.799], [-8.5503, -15.1045, 10.5703], [-8.5698, -16.6441, 8.6359], [-6.4255, -9.7564, 2.8821], [-6.4659, -11.3625, 0.9957], [0.0014, -15.051, 2.8785], [0.0056, -16.6581, 0.9701], [-8.5648, -4.4664, 6.7123], [0.0012, -16.6351, 4.8039], [-8.5705, -4.48, 10.5676], [-8.5506, -6.0206, 8.634], [2.1396, -9.7569, 2.8814], [2.1806, -11.3632, 0.995], [2.1037, -9.7617, 6.6862], [2.1448, -11.3681, 4.7998], [-15.0322, -9.7846, 10.5782], [-6.4624, -0.7767, 8.6265], [-4.286, -15.0514, 2.878], [-4.2898, -16.6582, 0.9694], [-4.274, -4.4915, 2.8821], [-4.2787, -6.0943, 0.9511], [-2.1432, -20.3271, 2.8779], [6.4272, -11.3623, 0.9638], [-10.7142, -9.744, 6.7792], [-10.7133, -11.3359, 4.8476], [-10.7129, -6.7662, 10.5162], [-10.712, -14.359, 8.6873], [-6.4102, -6.7478, 6.7088], [-6.4366, -14.3541, 4.7974], [-6.4192, -6.7757, 10.5617], [-6.4197, -14.3495, 8.6413], [-4.2689, -1.444, 6.7654], [-4.264, -9.0794, 4.7764], [-13.0489, -12.1609, 10.631], [-4.2742, -9.0765, 8.638], [-4.2697, -12.0386, 6.7076], [-4.2762, -19.6319, 4.7986], [-4.2743, -12.0485, 10.5654], [-13.0501, -8.9625, 8.5733], [-2.1425, -6.7731, 2.8689], [-2.1422, -14.3568, 0.921], [-2.142, -6.7543, 6.726], [-2.1425, -14.3628, 4.8096], [-10.7119, -17.3368, 10.5607], [-2.1427, -14.3502, 8.6432], [-8.591, -12.0454, 2.905], [-0.0179, -9.1188, 0.9151], [-8.5872, -12.0063, 6.765], [-0.0207, -9.0795, 4.776], [-8.3766, -12.1614, 10.6304], [-0.0109, -9.0762, 8.6385], [-6.4184, -6.7706, 2.8842], [2.1254, -3.8146, 0.9725], [-0.0095, -12.0549, 2.8825], [-0.0155, -19.6486, 0.9741], [-0.015, -12.0383, 6.7081], [-8.5803, -9.0696, 4.7993], [-8.5808, -1.4857, 10.566], [-8.3754, -8.963, 8.5721], [2.1336, -6.771, 2.8831], [2.1595, -14.3768, 0.9728], [-6.4445, -17.3105, 6.7084], [-6.4183, -3.7914, 4.7984], [-6.4354, -17.3375, 10.5624], [-6.4353, -3.7866, 8.642], [-4.2754, -12.0549, 2.8827], [4.2997, -9.0865, 0.9737], [4.3052, -12.0455, 2.9051], [-4.2676, -9.1183, 0.9161], [-2.1423, -17.324, 2.8723], [-2.1426, -3.8082, 0.9553], [-2.1427, -17.3305, 6.761], [-2.1421, -3.7896, 4.8119], [-10.7121, -10.5617, 9.6003]]}}}, {"form": 2, "energy, eV": {"r²SCAN": 1.38, "PBEsol": 1.41, "RPBE": 1.3}, "in r²SCAN": {"parts": ["Si vacancy", "Y on Si's site"], "the parts' distances from each other, from an antisite's lattice site": [4.67]}}, {"form": 3, "energy, eV": {"r²SCAN": 1.42, "PBEsol": 1.45, "RPBE": 1.33}, "in r²SCAN": {"parts": ["Si vacancy", "Y on Si's site"], "the parts' distances from each other, from an antisite's lattice site": [5.75]}}, {"form": 4, "energy, eV": {"r²SCAN": 1.45, "PBEsol": 1.51, "RPBE": 1.36}, "in r²SCAN": {"parts": ["Si vacancy", "Y on Si's site"], "the parts' distances from each other, from an antisite's lattice site": [4.29]}}, {"form": 5, "energy, eV": {"r²SCAN": 1.46, "PBEsol": 1.49, "RPBE": 1.37}, "in r²SCAN": {"parts": ["Si vacancy", "Y on Si's site"], "the parts' distances from each other, from an antisite's lattice site": [4.96]}}, {"form": 6, "energy, eV": {"r²SCAN": 1.49, "PBEsol": 1.52, "RPBE": 1.4}, "in r²SCAN": {"parts": ["Si vacancy", "Y on Si's site"], "the parts' distances from each other, from an antisite's lattice site": [5.7]}}, {"form": 7, "energy, eV": {"r²SCAN": 1.52, "PBEsol": 1.54, "RPBE": 1.42}, "in r²SCAN": {"parts": ["Si vacancy", "Y on Si's site"], "the parts' distances from each other, from an antisite's lattice site": [5.7]}}, {"form": 8, "energy, eV": {"r²SCAN": 3.46, "PBEsol": 3.37, "RPBE": 3.23}, "in r²SCAN": {"parts": ["Si vacancy", "Si on Y's site", "Y on Si's site", {"part": "Y on Si's site", "moment": 0.19}], "the parts' distances from each other, from an antisite's lattice site": [3.13, 5.7, 2.5, 3.0, 2.96, 4.67], "other atoms far off any site, with that distance": [["Y", 1.49], ["Si", 1.17], ["Y", 1.11]]}}], "hops, with energies likewise": [{"hop": 1, "from form": 3, "to form": 3, "moves": ["Y goes 2.16 Å, from Si's site to Y's site", "Y goes 2.16 Å, from Y's site to Si's site"], "saddle, eV": {"r²SCAN": 1.68, "PBEsol": 1.6, "RPBE": 1.57}}, {"hop": 2, "from form": 2, "to form": 2, "moves": ["Y goes 2.81 Å along about ⟨101⟩, from Si's site to Y's site", "Y goes 2.75 Å along about ⟨010⟩, from Y's site to Si's site"], "saddle, eV": {"r²SCAN": 2.38, "PBEsol": 2.32, "RPBE": 2.27}, "r²SCAN Vineyard prefactor from form 1, THz": 26.0}, {"hop": 3, "from form": 4, "to form": 4, "moves": ["Y goes 2.84 Å, from Y's site to Si's site", "Y goes 2.84 Å, from Si's site to Y's site"], "saddle, eV": {"r²SCAN": 2.38, "PBEsol": 2.36, "RPBE": 2.24}}, {"hop": 4, "from form": 5, "to form": 3, "moves": ["Si goes 2.64 Å, from Si's site to Si's site"], "saddle, eV": {"r²SCAN": 2.49, "PBEsol": 2.39, "RPBE": 2.27}, "r²SCAN Vineyard prefactor from form 1, THz": 45.0}, {"hop": 5, "from form": 6, "to form": 2, "moves": ["Si goes 2.64 Å, from Si's site to Si's site"], "saddle, eV": {"r²SCAN": 2.48, "PBEsol": 2.4, "RPBE": 2.28}, "r²SCAN Vineyard prefactor from form 1, THz": 70.0}, {"hop": 6, "from form": 4, "to form": 5, "moves": ["Si goes 2.64 Å, from Si's site to Si's site"], "saddle, eV": {"r²SCAN": 2.56, "PBEsol": 2.44, "RPBE": 2.33}, "r²SCAN Vineyard prefactor from form 1, THz": 41.0}, {"hop": 7, "from form": 5, "to form": 5, "moves": ["Y goes 3.09 Å along about ⟨2-10⟩, from Si's site to Y's site", "Y goes 2.76 Å, from Y's site to Si's site"], "saddle, eV": {"r²SCAN": 2.79, "PBEsol": 2.83, "RPBE": 2.68}}, {"hop": 8, "from form": 7, "to form": 6, "moves": ["Y goes 2.95 Å along about ⟨210⟩, from Si's site to Y's site", "Y goes 2.76 Å along about ⟨010⟩, from Y's site to Si's site"], "saddle, eV": {"r²SCAN": 2.89, "PBEsol": 2.83, "RPBE": 2.77}}, {"hop": 9, "from form": 5, "to form": 1, "moves": ["Si goes 4.24 Å along about ⟨100⟩, from Si's site to Si's site", "Y goes 1.38 Å, from Si's site to off the sites"], "saddle, eV": {"r²SCAN": 3.48, "PBEsol": 3.64, "RPBE": 3.25}, "r²SCAN Vineyard prefactor from form 1, THz": 5.8}, {"hop": 10, "from form": 8, "to form": 7, "moves": ["Si goes 3.01 Å along about ⟨20-1⟩, from off the sites to Si's site", "Y goes 1.78 Å along about ⟨01-1⟩, from off the sites to Y's site", "Y goes 1.63 Å along about ⟨012⟩, from off the sites to Si's site"], "saddle, eV": {"r²SCAN": 3.91, "PBEsol": 3.9, "RPBE": 3.61}, "r²SCAN Vineyard prefactor from form 1, THz": 36.0}, {"hop": 11, "from form": 1, "to form": 8, "moves": ["Si goes 3.78 Å along about ⟨12-1⟩, from Si's site to off the sites", "Y goes 1.6 Å along about ⟨12-2⟩, from Y's site to off the sites"], "saddle, eV": {"r²SCAN": 4.08, "PBEsol": 3.99, "RPBE": 3.73}, "r²SCAN Vineyard prefactor from form 1, THz": 52.0}, {"hop": 12, "from form": 7, "to form": 1, "moves": ["Si goes 4.71 Å, from Si's site to Si's site", "Y goes 1.42 Å, from Si's site to off the sites"], "saddle, eV": {"r²SCAN": 4.13, "PBEsol": 4.19, "RPBE": 3.82}, "r²SCAN Vineyard prefactor from form 1, THz": 38.0}], "directions": {"along a": {"the hops in one period of r²SCAN's route, each in some orientation and sense": [9, 9, 7], "limiting hop": {"r²SCAN": 9, "PBEsol": 9, "RPBE": 9}, "migration barrier, eV": {"r²SCAN": 3.48, "PBEsol": 3.64, "RPBE": 3.25, "spread": "0.39 eV, or 11% of their mean size"}, "activation energy, with its formation, eV": {"r²SCAN": 8.73, "PBEsol": 9.03, "RPBE": 8.16, "spread": "0.87 eV, or 10% of their mean size"}, "r²SCAN migration volume": 21.3, "rates": {"r²SCAN unstable mode, i THz": 1.9, "r²SCAN Vineyard prefactor from form 1, in the fixed cell, THz": 5.8, "prefactor with thermal expansion, as used, THz": 520.0, "log10 of the passages over one such saddle each way, per second, over the number of defects in the lowest form": {"100 °C": {"r²SCAN": -32.3, "PBEsol": -34.4, "RPBE": -29.1, "spread": 5.3}, "300 °C": {"r²SCAN": -15.9, "PBEsol": -17.3, "RPBE": -13.8, "spread": 3.5}, "400 °C": {"r²SCAN": -11.4, "PBEsol": -12.5, "RPBE": -9.6, "spread": 2.9}}}, "log10 of the defect's own diffusion coefficient at 300 °C, in cm²/s": {"r²SCAN": -30.6, "PBEsol": -32.0, "RPBE": -28.6}, "limiting saddle, in r²SCAN": {"moving atoms": [{"element": "Si", "off the straight line": 0.87, "neighbours": {"Y": "2 at 2.54, 1 at 2.72, 1 at 2.79, 1 at 3.07, 1 at 3.09"}, "Bader charge": -1.85, "Bader volume": 30.7}, {"element": "Y", "off the straight line": 0.06, "neighbours": {"Si": "1 at 2.72, 2 at 2.98", "Y": "1 at 2.96, 1 at 3.01, 1 at 3.07, 1 at 3.35"}, "Bader charge": 0.33, "Bader volume": 26.4, "moment": 0.16}], "structure": {"elements, in order": "Si46Y49", "positions": [[-8.888, -12.2709, 8.7169], [-6.3412, -9.7621, 6.5382], [-6.3404, -11.2831, 4.6314], [-6.3593, -9.8035, 10.7118], [-4.2701, -4.4475, 6.7343], [-4.2723, -6.0367, 4.7993], [-4.2965, -4.5258, 10.5757], [-4.2866, -6.0852, 8.6442], [-4.3354, -14.9906, 6.7363], [-4.2872, -16.6051, 4.833], [-4.326, -15.0084, 10.5568], [-4.332, -16.5483, 8.6376], [-2.1399, -9.7557, 2.8599], [-2.1476, -11.3207, 0.9589], [-2.177, -9.7482, 6.73], [-2.1627, -11.3442, 4.8239], [-2.1788, -9.7629, 10.5562], [-2.2267, -11.3392, 8.6474], [-0.0123, -4.4591, 2.8662], [-0.0023, -6.0689, 0.9531], [-8.5948, -15.0572, 6.6565], [-0.0162, -6.0781, 4.7854], [-8.577, -15.1219, 10.647], [-8.5859, -16.5958, 8.6418], [-6.3997, -9.6965, 2.7676], [-6.4592, -11.3332, 0.9473], [0.0015, -15.0105, 2.8974], [-0.0025, -16.6713, 0.9943], [-8.5654, -4.4731, 6.7389], [0.0021, -16.6098, 4.8168], [-8.5716, -4.4965, 10.5528], [-8.543, -6.076, 8.6361], [2.1635, -9.6911, 3.0103], [2.2769, -11.2392, 1.1545], [2.0929, -9.7524, 6.718], [2.1667, -11.3467, 4.8553], [-15.0402, -9.7789, 10.5514], [-6.4782, -0.7604, 8.631], [-4.2862, -15.0319, 2.8899], [-4.2926, -16.6241, 0.9826], [-4.2675, -4.4757, 2.8865], [-4.282, -6.0722, 0.9363], [-2.147, -20.2814, 2.8556], [6.4076, -11.3392, 0.9576], [-10.6855, -9.7015, 6.7571], [-10.7497, -11.2575, 4.7818], [-10.7121, -6.7491, 10.5137], [-10.706, -14.3911, 8.6855], [-6.4113, -6.7549, 6.7179], [-6.4222, -14.3454, 4.7739], [-6.4254, -6.7869, 10.5667], [-6.5559, -14.2689, 8.6523], [-4.2215, -1.4095, 6.8044], [-4.2527, -9.0313, 4.7234], [-13.0423, -12.1442, 10.6129], [-4.3404, -9.0861, 8.6407], [-4.3231, -12.0016, 6.6536], [-4.2648, -19.588, 4.8447], [-4.3131, -12.0199, 10.641], [-13.066, -8.9426, 8.5657], [-2.1437, -6.7499, 2.8578], [-2.1667, -14.365, 0.9765], [-2.1539, -6.7546, 6.7123], [-2.1526, -14.3485, 4.8468], [-10.7238, -17.3348, 10.5847], [-2.1693, -14.3344, 8.6484], [-8.5885, -12.0088, 2.8283], [0.0204, -9.0814, 0.9958], [-8.501, -12.051, 6.2199], [-0.0371, -9.0649, 4.8173], [-8.3388, -12.2509, 11.201], [-0.0356, -9.0528, 8.6434], [-6.4119, -6.7366, 2.8671], [2.1311, -3.7949, 0.9491], [0.0029, -12.0169, 2.9904], [-0.0289, -19.6389, 0.9407], [-0.0385, -12.0267, 6.7365], [-8.5473, -9.0148, 4.7334], [-8.6065, -1.4768, 10.5455], [-8.1866, -9.2689, 8.5579], [2.1406, -6.7321, 2.9078], [2.1883, -14.3966, 1.0173], [-6.4614, -17.2877, 6.7197], [-6.4142, -3.7758, 4.8314], [-6.4517, -17.3183, 10.5616], [-6.4281, -3.782, 8.6469], [-4.2511, -12.0348, 2.8457], [4.3055, -9.0306, 1.0234], [4.3234, -12.0282, 2.9401], [-4.2519, -9.083, 0.8786], [-2.1464, -17.2929, 2.8888], [-2.1535, -3.7925, 0.9308], [-2.1304, -17.3347, 6.789], [-2.1544, -3.7823, 4.7771], [-10.6837, -10.4451, 9.6323]]}}}, "along b": {"the hops in one period of r²SCAN's route, each in some orientation and sense": [11, 10, 8, 5, 2, 5, 8, 10, 11], "limiting hop": {"r²SCAN": 11, "PBEsol": 11, "RPBE": 11}, "migration barrier, eV": {"r²SCAN": 4.08, "PBEsol": 3.99, "RPBE": 3.73, "spread": "0.36 eV, or 9% of their mean size"}, "activation energy, with its formation, eV": {"r²SCAN": 9.33, "PBEsol": 9.38, "RPBE": 8.64, "spread": "0.75 eV, or 8% of their mean size"}, "r²SCAN migration volume": 17.2, "rates": {"r²SCAN unstable mode, i THz": 2.9, "r²SCAN Vineyard prefactor from form 1, in the fixed cell, THz": 52.0, "prefactor with thermal expansion, as used, THz": 1900.0, "log10 of the passages over one such saddle each way, per second, over the number of defects in the lowest form": {"100 °C": {"r²SCAN": -39.8, "PBEsol": -38.6, "RPBE": -35.0, "spread": 4.8}, "300 °C": {"r²SCAN": -20.6, "PBEsol": -19.8, "RPBE": -17.5, "spread": 3.1}, "400 °C": {"r²SCAN": -15.3, "PBEsol": -14.6, "RPBE": -12.6, "spread": 2.7}}}, "log10 of the defect's own diffusion coefficient at 300 °C, in cm²/s": {"r²SCAN": -35.0, "PBEsol": -34.4, "RPBE": -32.0}, "limiting saddle, in r²SCAN": {"moving atoms": [{"element": "Si", "off the straight line": 1.36, "neighbours": {"Y": "1 at 2.56, 2 at 2.63, 1 at 2.65, 1 at 3.06", "Si": "1 at 2.75, 1 at 2.83"}, "Bader charge": -1.54, "Bader volume": 27.3}, {"element": "Y", "off the straight line": 0.45, "neighbours": {"Si": "1 at 2.56, 1 at 2.68, 1 at 2.90, 1 at 2.96, 1 at 3.07", "Y": "1 at 2.98, 1 at 3.27"}, "Bader charge": 1.13, "Bader volume": 18.1}], "structure": {"elements, in order": "Si46Y49", "positions": [[-6.3803, -9.7697, 6.6737], [-6.4434, -11.3823, 4.8054], [-6.3789, -9.7785, 10.558], [-6.3927, -11.3495, 8.6202], [-4.2767, -4.463, 6.7263], [-4.2765, -6.0553, 4.7962], [-4.2989, -4.5107, 10.545], [-4.279, -6.0609, 8.6254], [-4.2872, -15.1248, 6.7234], [-4.2882, -16.6436, 4.7931], [-4.2678, -15.1132, 10.5713], [-4.2257, -18.4491, 10.3757], [-2.1288, -9.8138, 2.8513], [-2.1565, -11.3442, 0.8762], [-2.1527, -9.7595, 6.7014], [-2.1517, -11.3697, 4.7943], [-2.1362, -9.7661, 10.5444], [-2.1471, -11.3411, 8.6293], [0.0033, -4.458, 2.8861], [0.0506, -6.0414, 0.9864], [-8.575, -15.0096, 6.7174], [-0.015, -6.0508, 4.7806], [-8.579, -15.0487, 10.5562], [-8.5641, -16.6143, 8.6002], [-6.4714, -9.7738, 2.9212], [-6.4631, -11.3299, 0.9605], [-0.0118, -15.0388, 2.8783], [-0.0324, -16.6228, 0.981], [-8.5713, -4.4533, 6.6902], [-0.0119, -16.6314, 4.8019], [-8.5321, -4.4297, 10.558], [-8.5399, -5.9804, 8.5914], [2.1232, -9.7589, 2.8473], [2.1707, -11.3515, 0.9589], [1.984, -9.816, 6.5557], [2.1086, -11.4057, 4.7202], [-14.9886, -9.672, 10.5434], [-6.4847, -0.7663, 8.5939], [-4.2862, -15.052, 2.8418], [-4.2854, -16.6355, 0.9409], [-4.2746, -4.4701, 2.9106], [-4.2822, -6.1142, 0.9494], [-2.1371, -20.3212, 2.857], [6.4324, -11.346, 0.95], [-10.685, -9.7546, 6.7259], [-10.7061, -11.3508, 4.8166], [-10.4864, -6.6432, 10.5672], [-10.7181, -14.3212, 8.6604], [-6.4059, -6.736, 6.6959], [-6.4068, -14.3579, 4.8015], [-6.4186, -6.749, 10.5477], [-6.3894, -14.3509, 8.628], [-4.2897, -1.4684, 6.7003], [-4.2682, -9.0761, 4.7843], [-13.0239, -12.1102, 10.5708], [-4.2729, -9.0676, 8.6244], [-4.271, -12.0543, 6.6973], [-4.2912, -19.6429, 4.7532], [-4.2699, -12.0606, 10.5555], [-13.1263, -9.1225, 8.161], [-2.1439, -6.7532, 2.8577], [-2.1596, -14.3379, 0.9175], [-2.142, -6.743, 6.7117], [-2.1772, -14.3724, 4.8051], [-10.7095, -17.3137, 10.5398], [-2.1541, -14.3324, 8.6264], [-8.5874, -12.0414, 2.8858], [-0.0063, -9.098, 0.9], [-8.5931, -12.0007, 6.764], [-0.0614, -9.0669, 4.7302], [-8.426, -12.1205, 10.5928], [-0.0121, -9.0639, 8.6127], [-6.4255, -6.7564, 2.8743], [2.1521, -3.7777, 0.9569], [-0.0304, -12.0653, 2.8383], [-0.0086, -19.6311, 0.9465], [-0.044, -12.0497, 6.6837], [-8.588, -9.062, 4.8003], [-8.5836, -1.4765, 10.5478], [-8.3391, -8.9474, 8.5371], [2.1473, -6.7596, 2.8791], [2.1815, -14.3748, 0.9598], [-6.4669, -17.3159, 6.6422], [-6.4281, -3.7899, 4.7899], [-6.5851, -17.2653, 10.5802], [-6.4236, -3.759, 8.6208], [-4.2899, -12.0719, 2.8828], [4.3003, -9.074, 0.9532], [4.3037, -12.0363, 2.891], [-4.3151, -9.1743, 1.139], [-2.1535, -17.3208, 2.8694], [-2.1594, -3.8004, 0.9592], [-2.1559, -17.3345, 6.7515], [-2.1436, -3.7729, 4.8146], [-10.8181, -10.1384, 9.7394]]}}}, "along c": {"the hops in one period of r²SCAN's route, each in some orientation and sense": [5, 2, 5, 5, 2, 5], "limiting hop": {"r²SCAN": 5, "PBEsol": 5, "RPBE": 5}, "migration barrier, eV": {"r²SCAN": 2.48, "PBEsol": 2.4, "RPBE": 2.28, "spread": "0.20 eV, or 9% of their mean size"}, "form 1 isn't on this route, whose barrier from its own lowest form is, in eV": {"r²SCAN": 1.1, "PBEsol": 1.0, "RPBE": 0.98}, "activation energy, with its formation, eV": {"r²SCAN": 7.72, "PBEsol": 7.8, "RPBE": 7.19, "spread": "0.61 eV, or 8% of their mean size"}, "r²SCAN migration volume": 7.5, "rates": {"r²SCAN unstable mode, i THz": 4.6, "r²SCAN Vineyard prefactor from form 1, in the fixed cell, THz": 70.0, "prefactor with thermal expansion, as used, THz": 340.0, "log10 of the passages over one such saddle each way, per second, over the number of defects in the lowest form": {"100 °C": {"r²SCAN": -19.0, "PBEsol": -17.9, "RPBE": -16.2, "spread": 2.8}, "300 °C": {"r²SCAN": -7.3, "PBEsol": -6.6, "RPBE": -5.5, "spread": 1.8}, "400 °C": {"r²SCAN": -4.0, "PBEsol": -3.5, "RPBE": -2.5, "spread": 1.5}}}, "log10 of the defect's own diffusion coefficient at 300 °C, in cm²/s": {"r²SCAN": -22.7, "PBEsol": -21.9, "RPBE": -21.0}, "limiting saddle, in r²SCAN": {"moving atoms": [{"element": "Si", "off the straight line": 0.14, "neighbours": {"Si": "1 at 2.79, 1 at 3.04", "Y": "1 at 2.81, 1 at 2.84, 1 at 2.86, 1 at 2.93"}, "Bader charge": -1.55, "Bader volume": 32.4}], "structure": {"elements, in order": "Si46Y49", "positions": [[-10.7281, -11.4183, 8.5601], [-6.4044, -9.7629, 6.6792], [-6.438, -11.3837, 4.7992], [-6.4408, -9.7801, 10.5555], [-6.4283, -11.3356, 8.6175], [-4.2821, -4.5062, 6.7069], [-4.2803, -6.0958, 4.7962], [-4.2776, -4.4908, 10.5639], [-4.2845, -6.0729, 8.6465], [-4.2944, -15.0526, 6.8402], [-4.2775, -16.6456, 4.8664], [-4.3268, -15.6091, 9.5781], [-2.1345, -9.8014, 2.864], [-2.146, -11.4346, 1.0492], [-2.139, -9.7577, 6.7231], [-2.135, -11.3686, 4.8442], [-2.1526, -9.7761, 10.558], [-2.1393, -11.321, 8.6467], [0.0159, -4.4724, 2.8854], [0.0357, -6.035, 0.9851], [-8.619, -15.0669, 6.6812], [-0.0092, -6.0999, 4.7825], [-8.5974, -15.0515, 10.567], [-8.5836, -16.6382, 8.6376], [-6.4672, -9.7779, 2.9113], [-6.4372, -11.3609, 0.9778], [-0.007, -15.0649, 2.8953], [-0.0202, -16.6536, 0.967], [-8.5252, -4.4718, 6.7038], [-0.0123, -16.659, 4.824], [-8.5219, -4.4439, 10.5741], [-8.5454, -6.0148, 8.6288], [2.1826, -9.783, 2.9101], [2.16, -11.3805, 0.9554], [2.1175, -9.7629, 6.6923], [2.1475, -11.382, 4.7971], [-14.9841, -9.7735, 10.5673], [-6.4258, -0.7846, 8.6317], [-4.2788, -15.0547, 2.8967], [-4.282, -16.6449, 0.964], [-4.298, -4.4883, 2.8536], [-4.3057, -6.0237, 0.9339], [-2.1525, -20.3352, 2.8666], [6.4141, -11.3645, 0.9297], [-10.7224, -9.7874, 6.7379], [-10.7246, -11.3651, 4.7495], [-10.6818, -6.5125, 10.5872], [-10.7255, -14.3716, 8.6285], [-6.4116, -6.7625, 6.7154], [-6.4057, -14.3736, 4.8293], [-6.4295, -6.772, 10.5656], [-6.59, -14.2813, 8.5675], [-4.2887, -1.5051, 6.6814], [-4.2719, -9.0877, 4.7894], [-12.8707, -12.044, 10.5656], [-4.2929, -9.0814, 8.6415], [-4.2823, -12.0332, 6.7112], [-4.2736, -19.6375, 4.8291], [-4.2905, -12.0961, 10.5238], [-12.9569, -9.059, 8.5414], [-2.1595, -6.7931, 2.7946], [-2.1514, -14.3829, 0.9843], [-2.1535, -6.7744, 6.7121], [-2.1622, -14.3846, 4.8639], [-10.7245, -17.3398, 10.5634], [-2.0147, -14.2611, 8.5739], [-8.5851, -12.0508, 2.8712], [0.1299, -9.0504, 1.0927], [-8.5947, -12.057, 6.6719], [-0.0052, -9.0831, 4.7918], [-8.5553, -12.0574, 10.5622], [0.0058, -9.0645, 8.6416], [-6.4283, -6.7661, 2.8721], [2.1736, -3.7841, 0.9803], [0.0089, -12.0765, 2.9083], [-0.0086, -19.6454, 0.9581], [0.0138, -12.033, 6.7173], [-8.5985, -9.0801, 4.8142], [-8.5596, -1.4793, 10.5632], [-8.4627, -9.0277, 8.5096], [2.1695, -6.7614, 2.9041], [2.1411, -14.3849, 0.9366], [-6.4346, -17.2966, 6.7317], [-6.4138, -3.8107, 4.7804], [-6.4627, -17.3415, 10.5891], [-6.3968, -3.773, 8.6387], [-4.2882, -12.0676, 2.9188], [4.2778, -9.0877, 0.9479], [4.2867, -12.0611, 2.8539], [-4.3921, -9.057, 1.0816], [-2.1578, -17.3346, 2.9049], [-2.1463, -3.792, 0.9794], [-2.1756, -17.3087, 6.8446], [-2.1615, -3.8232, 4.7425], [-10.6831, -9.5036, 10.5704]]}}}}, "for reference, copper's vacancy, calculated alike": {"migration barrier, eV": {"r²SCAN": 0.81, "PBEsol": 0.82, "RPBE": 0.69}, "activation energy, with its formation, eV": {"r²SCAN": 1.96, "PBEsol": 2.07, "RPBE": 1.68}}, "doubts": ["Some of these results are doubtful; see the notes after them."], "notes_on_the_results": {"doubts": ["The search found other magnetic states, lower by up to 0.05 eV in r²SCAN. Their energies are used, but their structures weren't relaxed again. r²SCAN tends to overstate metals' magnetism."]}, "run_times": ["r²SCAN relaxation of the crystal, and its stresses in each functional, in our DFT code (4 atoms): 77 s on 16 vCPUs (AMD EPYC).", "r²SCAN relaxation in our DFT code (96 atoms): 11 s on 16 vCPUs (Intel Xeon).", "r²SCAN single point, with a search for lower electronic states, in our DFT code (96 atoms): 1,025 s on 16 vCPUs (AMD EPYC).", "PBEsol single point, with a search for lower electronic states, in our DFT code (96 atoms): 117 s on 16 vCPUs (AMD EPYC).", "RPBE single point, with a search for lower electronic states, in our DFT code (96 atoms): 107 s on 16 vCPUs (AMD EPYC).", "r²SCAN vibrations in our DFT code, 7 runs (95 to 96 atoms): 10 to 468 s each on one H200.", "search for forms and paths on a learned potential (95 atoms): 3,041 s on 16 vCPUs (AMD EPYC).", "r²SCAN single points on proposed structures in our DFT code, 2 runs (95 atoms): 178 to 190 s each on 16 vCPUs (AMD EPYC).", "r²SCAN single points on proposed structures in our DFT code, 4 runs (95 atoms): 9 to 21 s each on one H200.", "r²SCAN relaxation in our DFT code, 7 runs (95 atoms): 8 to 17 s each on one H200.", "r²SCAN climbing-image elastic band in our DFT code, 11 runs (95 atoms): 17 to 28 s each on one H200.", "r²SCAN single point, with a search for lower electronic states, in our DFT code, 17 runs (95 atoms): 24 to 71 s each on one H200.", "PBEsol single point, with a search for lower electronic states, in our DFT code, 17 runs (95 atoms): 11 to 27 s each on one H200.", "RPBE single point, with a search for lower electronic states, in our DFT code, 17 runs (95 atoms): 12 to 25 s each on one H200.", "search for forms and paths on a learned potential (95 atoms): 1,318 s on 32 vCPUs (AMD EPYC).", "r²SCAN single points on proposed structures in our DFT code, 2 runs (95 atoms): 10 to 15 s each on one H100.", "r²SCAN relaxation in our DFT code (95 atoms): 9 s on one H100.", "r²SCAN climbing-image elastic band in our DFT code, 3 runs (95 atoms): 22 to 25 s each on one H100.", "r²SCAN single point, with a search for lower electronic states, in our DFT code, 3 runs (95 atoms): 45 to 48 s each on one H100.", "PBEsol single point, with a search for lower electronic states, in our DFT code, 3 runs (95 atoms): 14 to 15 s each on one H100.", "RPBE single point, with a search for lower electronic states, in our DFT code, 3 runs (95 atoms): 13 s each on one H100.", "r²SCAN vibrations, for some of the atoms, in our DFT code, 6 runs (95 atoms): 75 to 102 s each on one H100."]}